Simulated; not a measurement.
{"reaction": "Mo(CH2CHCH2)4 + AlH3 → MoH(CH2CHCH2)3 + AlH2(CH2CHCH2)", "what": "Exchange of ligands in the gas: CH2CHCH2 on Mo changes places with H on the Al of AlH3.", "abbreviations": {"CH2CHCH2": "allyl"}, "about": "One reaction of two uncharged molecules in the gas. The first is a precursor for atomic layer or chemical vapour deposition, a fragment of one or the product of its earlier exchanges, and the other a co-reactant, etchant, by-product or radical that it may meet. Such reactions run where doses overlap, and are only analogues of those on a surface. The reaction was listed by rule, so the same pair may react faster in another way, and its molecules may never have been made. Each is taken as a monomer, though some, such as BH3 and many of Al's, dimerise. Formulas show which atoms are joined, and no multiple bonds.", "method": {"program": "PySCF 2.15.1, in Gaussian basis sets with density fitting. Elements beyond Kr have scalar-relativistic core potentials, and lighter ones no relativity.", "search": "The learned potential OrbMol-v2 searched each molecule's shapes, conformers and spins. It sought the path from random guesses with the bonds half made, and by drawing the free molecules together, and followed each saddle down on both sides. Isomers of one complex are taken to interconvert freely.", "structures": "The lowest few forms of each molecule and the lowest path's saddles were relaxed in ωB97X-D3(BJ), in def2-TZVP with def2-SVP on C and H. So were that path's intermediates, and the reactants' complex and the deepest one where the potential binds them by over 34 kJ/mol, in one whole spin. That functional also gave the harmonic vibrations (by finite differences), the dipoles, the Mayer bond orders and the Hirshfeld charges, whose free atoms are spherical, spin-restricted Hartree–Fock ones.", "energies": "Single points on those structures in def2-TZVPD, with no counterpoise correction. ωB97M-V is the main method, and each molecule has the spin that is lowest in it. Open shells are unrestricted, and so is a singlet saddle, pair's complex or molecule with a partly filled d shell, where ωB97X-D3(BJ) finds that lower. Those states were tested for stability only in that functional, from which the others start. The d⁰ molecules of Cr, Ru and Os were tested too, unless a doubt says otherwise, but are taken as open shells only where all four functionals prefer that by 8 kJ/mol or more, since exact exchange favours it. Other singlet molecules are restricted and untested. r²SCAN has no exact exchange, and usually puts barriers too low. Spin–orbit coupling is left out, but for the levels of free O, OH and halogen atoms, which are from separate first-order PBE0 runs in our DFT code.", "thermal_terms": "Ideal gases at 1 bar, of rigid rotors with unscaled harmonic vibrations, each in one conformer. The entropy of modes under about 100 cm⁻¹ is damped by Grimme's formula. All the methods share these terms.", "rates": "Transition-state theory from the free reactants over each saddle, with Eckart's tunnelling. That is in series with their meeting, as hard spheres 5 Å across, and with the products' parting, by detailed balance with such a meeting (or for a single product, with its falling apart at kT/h). They're forward rates, in the limit of high pressure, with any complex in a steady state. An error of 10 kJ/mol changes one eightfold at 300 °C. The shared entropies' error can be tenfold too, and isn't in the spread."}, "known_errors": ["Against measurements on small molecules, ωB97M-V missed three of our five marks. Its reaction enthalpies are off by 7 kJ/mol on average (8%) in 27 cases with no transition metal, which passed, and by 20 (24%) in 14 with one, which missed. Its 16 rates of abstraction are off threefold on average, which passed. Its 12 other rates are off twentyfold, and their changes between like cases by 106%, which missed. The worst are its only two of transition metals: Ti(NMe2)4 with NH3 is ten million times too slow, for no known reason, and Fe(CO)4 with H2, which changes spin, 20,000 times too fast. Its 20 activation energies are off by 7 kJ/mol (42%), which missed. In that order CCSD(T), which lacks that Ti case, is off by 6%, 16%, elevenfold, eightfold and 21%. Four more cases have no calculated rate. Nearly all the rates are of silanes and germanes, and none is of Mo, W, Ru, Rh or Ir, nor of an exchange between centres, a silylation, an addition to an oxo or a transfer of O.", "In 47 random cases with a rate, most of them small, a separate search from other random starts gave one over ten times higher in 1 (2%), by 300,000 times, and over ten times lower in 2.", "DFT refines only the potential's lowest saddle for a stage, unless that fails. "], "molecules": {"Mo(CH2CHCH2)4": {"spin": "singlet", "reacting_bonds": ["Mo–C 2.29 Å, order 0.52; summed over that group's 3 donor atoms, 1.93"], "charges_e": ["Mo +0.48"], "dipole_D": 0.01, "symmetry_number": 4}, "AlH3": {"spin": "singlet", "reacting_bonds": ["Al–H 1.59 Å, order 0.95"], "charges_e": ["Al +0.49"], "dipole_D": 0.0, "symmetry_number": 6}, "MoH(CH2CHCH2)3": {"spin": "singlet", "reacting_bonds": ["Mo–H 1.68 Å, order 0.90"], "charges_e": ["Mo +0.49"], "dipole_D": 1.17, "symmetry_number": 1}, "AlH2(CH2CHCH2)": {"spin": "singlet", "reacting_bonds": ["Al–C 2.01 Å, order 0.87; summed over that group's 3 donor atoms, 1.56"], "charges_e": ["Al +0.39"], "dipole_D": 1.61, "symmetry_number": 1}}, "reaction_enthalpy_at_298_K_kJ_mol": {"ωB97M-V": 18.4, "PW6B95-D3(BJ)": 25.0, "PBE0-D3(BJ)": 8.2, "r²SCAN-D4": 1.6, "range": "23.4 kJ/mol, 176% of their mean size", "signs": "too near zero to tell"}, "of_which_zero_point_kJ_mol": -6.8, "reaction_entropy_at_298_K_J_mol_K": 79.7, "ωB97M-V_reaction_free_energy_at_1_bar_kJ_mol": {"100 °C": -11.1, "200 °C": -18.6, "300 °C": -26.1, "400 °C": -33.6}, "paths": [{"whole_spin": "singlet", "tries": 272, "path": "The lowest found. A lower one may exist.", "stages": [{"saddle_between": "the reactants' complex and an intermediate with both the old and the new bonds, by descents in DFT", "imaginary_mode_cm-1": "104i", "enthalpy_over_the_free_reactants_at_298_K_kJ_mol": {"ωB97M-V": 23.6, "PW6B95-D3(BJ)": 17.6, "PBE0-D3(BJ)": 10.2, "r²SCAN-D4": 5.3, "range": "18.3 kJ/mol, 129% of their mean size", "signs": "agree"}, "of_which_zero_point_kJ_mol": 3.4, "entropy_at_298_K_J_mol_K": -131.8, "parting": ["Mo–C 2.34 Å, order 0.68; summed over that group's 3 donor atoms, 1.14", "Al–H 1.60 Å, order 0.88"], "forming": ["Mo–H 3.98 Å, order 0.00", "Al–C 2.25 Å, order 0.47; summed over that group's 3 donor atoms, 0.51"], "charge_on_the_first_reactants_atoms_e": 0.29, "structure_Å": "Mo 0.00 0.00 0.00; C -0.57 -0.22 -2.16; H -0.21 0.60 -2.77; H -0.39 -1.21 -2.59; C -1.77 -0.09 -1.41; H -2.42 -0.95 -1.25; C -2.01 1.04 -0.62; H -1.71 2.04 -0.95; H -2.84 1.01 0.08; C 1.25 0.23 2.91; H 2.04 0.59 3.58; H 0.62 -0.54 3.38; C 0.63 1.29 2.22; H 1.28 2.14 2.00; C -0.69 1.38 1.76; H -1.47 0.83 2.30; H -1.00 2.36 1.41; C 2.07 -0.05 -1.02; H 2.86 -0.64 -0.56; H 1.89 -0.26 -2.07; C 1.85 1.23 -0.48; H 2.43 1.48 0.42; C 0.75 2.03 -0.84; H 0.44 2.11 -1.89; H 0.56 2.93 -0.25; C 0.65 -2.19 -0.10; H 1.02 -2.63 -1.03; H 1.38 -2.19 0.72; C -0.72 -2.17 0.16; H -1.41 -2.51 -0.62; C -1.19 -1.43 1.27; H -0.65 -1.51 2.21; H -2.27 -1.28 1.37; Al 3.24 -0.70 2.44; H 3.93 0.46 1.58; H 3.79 -0.87 3.93; H 2.94 -2.09 1.70"}, {"no_saddle_in_DFT": "The potential has one between an intermediate with both the old and the new bonds and the products' complex. DFT converged one from it, but its descents didn't reach those minima.", "electronic_energy_of_the_potentials_saddle_over_the_free_reactants_kJ_mol": {"ωB97M-V": -44.5, "PW6B95-D3(BJ)": -48.7, "PBE0-D3(BJ)": -52.5, "r²SCAN-D4": -44.2, "range": "8.3 kJ/mol, 17% of their mean size", "signs": "agree"}}], "lowest_complexes_found": [{"what": "the products' complex", "enthalpy_over_the_free_reactants_at_298_K_kJ_mol": {"ωB97M-V": -140.6, "PW6B95-D3(BJ)": -139.8, "PBE0-D3(BJ)": -152.2, "r²SCAN-D4": -144.8, "range": "12.4 kJ/mol, 9% of their mean size", "signs": "agree"}, "entropy_at_298_K_J_mol_K": -117.0, "parting": ["Mo–C 4.17 Å, order 0.00; summed over that group's 3 donor atoms, 0.02", "Al–H 1.71 Å, order 0.44"], "forming": ["Mo–H 1.78 Å, order 0.50", "Al–C 1.98 Å, order 0.96; summed over that group's 3 donor atoms, 1.06"], "other_bonds_between_the_two": ["Mo–Al 2.67 Å, order 0.46", "Mo–H 1.83 Å, order 0.42"], "charge_on_the_first_reactants_atoms_e": -0.01}, {"what": "an intermediate with both the old and the new bonds", "enthalpy_over_the_free_reactants_at_298_K_kJ_mol": {"ωB97M-V": -68.0, "PW6B95-D3(BJ)": -73.7, "PBE0-D3(BJ)": -80.7, "r²SCAN-D4": -83.2, "range": "15.2 kJ/mol, 20% of their mean size", "signs": "agree"}, "entropy_at_298_K_J_mol_K": -129.4, "parting": ["Mo–C 2.56 Å, order 0.47; summed over that group's 3 donor atoms, 0.70", "Al–H 1.66 Å, order 0.38"], "forming": ["Mo–H 1.74 Å, order 0.51", "Al–C 2.01 Å, order 0.84; summed over that group's 3 donor atoms, 0.94"], "other_bonds_between_the_two": ["Mo–Al 3.35 Å, order 0.23"], "charge_on_the_first_reactants_atoms_e": 0.16}, {"what": "the reactants' complex", "enthalpy_over_the_free_reactants_at_298_K_kJ_mol": {"ωB97M-V": -37.5, "PW6B95-D3(BJ)": -41.6, "PBE0-D3(BJ)": -43.7, "r²SCAN-D4": -43.2, "range": "6.2 kJ/mol, 15% of their mean size", "signs": "agree"}, "entropy_at_298_K_J_mol_K": -130.6, "parting": ["Mo–C 2.28 Å, order 0.47; summed over that group's 3 donor atoms, 1.77", "Al–H 1.59 Å, order 0.95"], "forming": ["Mo–H 4.62 Å, order 0.00", "Al–C 2.48 Å, order 0.24; summed over that group's 3 donor atoms, 0.40"], "charge_on_the_first_reactants_atoms_e": 0.23}]}], "rates": {"°C": [100, 200, 300, 400], "log10_rate_constant_cm3_per_molecule_and_s": {"ωB97M-V": [-16.7, -15.9, -15.3, -14.9], "PW6B95-D3(BJ)": [-15.8, -15.2, -14.7, -14.4], "PBE0-D3(BJ)": [-14.8, -14.4, -14.1, -13.8], "r²SCAN-D4": [-14.1, -13.8, -13.6, -13.5], "range": [2.6, 2.1, 1.7, 1.4]}, "ωB97M-V_log10_chance_per_collision": [-7.3, -6.5, -6.0, -5.6], "ωB97M-V_limited_at_300_°C_by": "a saddle", "ωB97M-V_tunnelling_factor_at_the_highest_saddle": [1.0, 1.0, 1.0, 1.0]}, "doubts": ["Some of these results are doubtful; see the notes after them."], "notes_on_the_results": {"doubts": ["DFT didn't confirm the potential's lowest saddle for a stage of the singlet path, so the one given is from its next, which was up to 39 kJ/mol higher.", "A stage of the singlet path has no saddle in DFT, and its rate takes that stage to be no bottleneck.", "At 100 °C and 1 bar a complex's free energy in ωB97M-V is 85 kJ/mol under both the free reactants' and the products'. So once collisions have cooled it the pair can be held there, and the products may come far more slowly than this rate, which counts only free reactants."]}, "run_times": ["search over shapes, conformers and spins, with the learned potential OrbMol-v2, 2 runs (26 to 33 atoms): 248 to 348 s each on 16 vCPUs (AMD EPYC).", "ωB97X-D3(BJ) relaxations and vibrations, and single points in four functionals, in PySCF, 2 runs (26 to 33 atoms): 3,272 to 3,839 s each on 16 vCPUs (AMD EPYC).", "search over shapes, conformers and spins, with the learned potential OrbMol-v2, 2 runs (4 to 11 atoms): 13 to 35 s each on 4 vCPUs (Intel Xeon).", "ωB97X-D3(BJ) relaxations and vibrations, and single points in four functionals, in PySCF, 2 runs (4 to 11 atoms): 15 to 243 s each on 4 vCPUs (AMD EPYC).", "search for a reaction's path, with the learned potential OrbMol-v2, 2 runs (37 atoms): 2,157 to 2,613 s each on 16 vCPUs (AMD EPYC, Intel Xeon).", "ωB97X-D3(BJ) saddle search and vibrations, and single points in four functionals, in PySCF, 2 runs (37 atoms): 13,855 to 27,526 s each on 16 vCPUs (AMD EPYC).", "ωB97X-D3(BJ) relaxation of a complex, its vibrations, and single points in four functionals, in PySCF, 3 runs (37 atoms): 6,057 to 7,460 s each on 16 vCPUs (AMD EPYC)."]}